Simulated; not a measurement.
{"formula": "Fr2OsO2F4", "space_group": "C2/m", "property": "orbital make-up of the electronic states", "method": {"name": "r²SCAN, with Löwdin's projections of the states", "program": "our DFT code", "known_error": "In our tests on 61 crystals, our DFT code and VASP agreed within 0.05 eV on a centre and 1 point on a share nine times in ten, but another choice of orbitals often changes a share by 10 to 60% of itself, and typically moves a centre by 0.1 eV, or by 0.3 for an early metal's d and 0.7 for a metal's p."}, "notes": ["Our DFT code projects the states on free atoms' orbitals, made orthogonal by Löwdin's method, and our own script averages over energy, so counts and shares are approximate.", "A shell's centre is the mean energy of the middle 80% of its filled states, over all its element's atoms, and its marks are the means around their 10% and 90% points. Its count includes its share of the bonds, so a formally empty shell has one too.", "What a shell has below the lowest energy that is counted, as in the 2s bands of N, O and F, is left out, so its count can be short.", "Energies are from the valence-band top, and states are counted down to −12 eV. A shell may have gaps between its marks, so its centre is a mean and needn't be a level. Weight in a distant band can pull a mark far out, and the centre too.", "The shares of the highest filled and the lowest empty state are means over any states that are degenerate with them. Those within 0.3 eV can differ, since a flatter band nearby can outweigh that state.", "The rest of the states lies in shells that aren't named, such as most elements' outer s, or in no orbital, as between the atoms. Most metals' empty p shells aren't projected on, so their neighbours' counts and shares take in part of that weight.", "These states are calculated without spin–orbit coupling, which would split Os 5d.", "The remaining notes are on the crystal's structure and ground state.", "Nearly all the compounds of Fr from which the hull is built are copies of like elements' compounds, so a missing competing phase is likelier than usual.", "The gap in r²SCAN is typically 20 to 30% too narrow, by our tests."], "values": {"filled_shells": {"Os 5d": {"electrons_per_atom": 5.1, "centre_eV": -4.69, "lower_mark_eV": -7.0, "upper_mark_eV": 0.0}, "O 2p": {"electrons_per_atom": 4.7, "centre_eV": -3.46, "lower_mark_eV": -6.6, "upper_mark_eV": -2.3}, "F 2p": {"electrons_per_atom": 5.6, "centre_eV": -4.25, "lower_mark_eV": -6.6, "upper_mark_eV": -2.7}}, "shares_within_0.3_eV_of_the_valence_band_top_percent": {"Os 5d": 66, "F 2p": 32, "the rest": 2}, "shares_within_0.3_eV_of_the_conduction_band_bottom_percent": {"Os 5d": 48, "O 2p": 45, "F 2p": 3, "the rest": 4}, "shares_of_the_highest_filled_state_percent": {"Os 5d": 66, "F 2p": 33, "the rest": 2}, "shares_of_the_lowest_empty_state_percent": {"Os 5d": 49, "O 2p": 42, "F 2p": 3, "the rest": 6}}, "structure": {"cell": {"a": 10.926, "b": 6.477, "c": 5.08, "beta": 90.34}, "sites": [["Fr", "4i", 0.335, 0, 0.7012], ["Os", "2a", 0, 0, 0], ["O", "4i", 0.1263, 0, 0.2095], ["F", "8j", 0.0771, 0.2249, 0.7936]], "relaxed_in": "r²SCAN", "starting_structure": "a guess, made by putting other elements into another crystal's structure, with its cell estimated from like compounds, by learned potentials and a fit to DFT's volumes"}, "ground_state": {"method": "r²SCAN", "program": "our DFT code", "energy_above_hull_meV_per_atom": 0, "magnetic_order": "none"}, "run_times": {"this_property": ["Our DFT code, r²SCAN single point with density of states (9 atoms, 5×5×5 k-mesh, 1,100-point k-mesh for the density of states): 38 s on 16 vCPUs (Intel Xeon)."]}}